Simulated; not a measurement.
{"formula": "Y6Rh2Ge", "space_group": "Immm", "property": "plasma frequency and Fermi velocity", "method": {"name": "r²SCAN", "program": "The DFT code and BoltzTraP2 26.3.1", "known_error": "In our tests on 28 metals, its plasma frequencies missed the measured ones by 13% in the median and were mostly too high, most of all in the magnets Fe and FeSn, at 1.7 and 2.6 times the measured."}, "notes": ["BoltzTraP2 interpolated the bands from 1530 irreducible k-points. The sums over the Fermi surface are at 300 K, without spin–orbit coupling. The plasma frequency is Drude's, unscreened. All electrons are taken to have one mean free path λ, which isn't calculated. Correlations that make electrons heavier are left out."], "values": {"plasma_frequency_eV": 1.83, "rms_fermi_velocity_1e5_m_per_s": 2.48, "resistivity_times_mean_free_path_1e-16_ohm_m2": 39.1, "lowest_plasma_frequency_eV": 1.55, "highest_plasma_frequency_eV": 2.07, "resistivity_times_mean_free_path_along_best_axis_1e-16_ohm_m2": 29.6, "resistivity_times_mean_free_path_along_worst_axis_1e-16_ohm_m2": 57.0}, "structure": {"cell": {"a": 9.383, "b": 9.649, "c": 10.11}, "sites": [["Y", "8l", 0, 0.3044, 0.2375], ["Y", "8m", 0.1905, 0, 0.169], ["Y", "8n", 0.2801, 0.3234, 0], ["Rh", "4g", 0, 0.1651, 0], ["Rh", "4i", 0, 0, 0.37], ["Ge", "2b", 0, 0.5, 0.5], ["Ge", "2d", 0.5, 0, 0.5]], "relaxed_in": "r²SCAN", "starting_structure": "a guess, made by putting other elements into a known structure and scaling its cell"}, "ground_state": {"method": "r²SCAN", "program": "dft", "energy_above_hull_meV_per_atom": 79, "magnetic_order": "none"}, "notes_on_the_results": {"notes": ["The plasma frequency is 2.07 eV along a, 1.84 along b and 1.55 along c, with a root mean square of 1.83. On their own k-mesh, these sums have 0.53 states per eV and atom at the Fermi level.", "The resistivity times λ is 29.6 × 10⁻¹⁶ Ω m² along a, 39.4 along b and 57.0 along c, with a harmonic mean of 39.1."]}, "run_times": {"this_property": ["r²SCAN single point with band energies, 10 runs (18 atoms, 96 k-points): from 9 s (bands at 38 k-points) to 3.0 min (bands at 765 k-points) on 16 vCPUs, summing to 12 min.", "BoltzTraP2, band interpolation and Boltzmann transport, 5 runs (18 atoms, 8 bands): from 2 s (38 irreducible k-points) to 15 s (1,530 irreducible k-points) on 4 vCPUs (AMD EPYC), summing to 26 s.", "Together these used 3.2 vCPU-hours."]}}